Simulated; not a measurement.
{"series": "Pairs of Se on a site of Si with a defect on a site of Si in silicon, at the charge 0", "what_changes": "the partner", "about": "These values are gathered from the members' own records, and the series may have further members that aren't given here. A pair of members is compared in the methods that have both. The methods disagree on it if two put it in opposite orders, each by more than any stated margin, and it's otherwise too close to tell if one is within that margin. Signs are counted likewise. A percentage is null where the mean size is within the margin. Agreement between methods doesn't show that they're right.", "quantities": [{"quantity": "the relaxation volume, in Å³", "methods_and_checks": ["Plane-wave PAW DFT, from supercells' stresses, with each method on its own lattice. Against measurements, and as a share of their mean size, HSE06 missed the volumes of 12 dopants in Si, Ge, GaAs and diamond by 20% on average, the pressure shifts of 16 levels in Si, Ge, GaAs and InP by 19%, and the traceless dipoles of 6 defects in Si and diamond by 26%, with every clear sign right. Most of those levels' shifts are largely the band's own. No other host was checked, and so no oxide or nitride."], "members": [{"member": "Al on a site of Si", "HSE06": 8.6, "DD-r²SCAN": 8.8, "r²SCAN": 8.8}, {"member": "As on a site of Si", "HSE06": 7.4, "DD-r²SCAN": 7.8, "r²SCAN": 7.8}, {"member": "Au on a site of Si", "HSE06": 8.3, "DD-r²SCAN": 8.3, "r²SCAN": 8.5}, {"member": "B on a site of Si", "HSE06": -12.0, "DD-r²SCAN": -11.0, "r²SCAN": -10.8}, {"member": "Bi on a site of Si", "HSE06": 17.2, "DD-r²SCAN": 18.0, "r²SCAN": 18.2}, {"member": "Ga on a site of Si", "HSE06": 7.3, "DD-r²SCAN": 7.0, "r²SCAN": 7.0}, {"member": "In on a site of Si", "HSE06": 15.3, "DD-r²SCAN": 15.3, "r²SCAN": 15.4}, {"member": "N on a site of Si", "HSE06": -18.2, "DD-r²SCAN": -17.8, "r²SCAN": -17.8}, {"member": "Pt on a site of Si", "HSE06": 1.8, "DD-r²SCAN": 2.1, "r²SCAN": 2.4}, {"member": "S on a site of Si", "HSE06": 3.0, "DD-r²SCAN": 3.3, "r²SCAN": 3.4}, {"member": "Sb on a site of Si", "HSE06": 14.5, "DD-r²SCAN": 15.2, "r²SCAN": 15.3}, {"member": "Se on a site of Si", "HSE06": 8.6, "DD-r²SCAN": 8.9, "r²SCAN": 9.0}, {"member": "Sn on a site of Si", "HSE06": 14.7, "DD-r²SCAN": 14.9, "r²SCAN": 15.0}, {"member": "Te on a site of Si", "HSE06": 15.2, "DD-r²SCAN": 15.8, "r²SCAN": 15.9}, {"member": "Zn on a site of Si", "HSE06": 6.5, "DD-r²SCAN": 5.8, "r²SCAN": 5.8}, {"member": "a vacancy of Si", "HSE06": -10.2, "DD-r²SCAN": -9.5, "r²SCAN": -9.5}], "agreement": {"margin": 0.7, "all methods": {"on_each_member's_sign": {"agree": 16, "disagree": 0}, "on_each_pair's_order": {"agree": 109, "disagree": 0, "too_close_to_tell": 11}}, "DD-r²SCAN against HSE06": {"on_each_member's_sign": {"agree": 16, "disagree": 0}, "on_each_pair's_order": {"agree": 109, "disagree": 0, "too_close_to_tell": 11}, "mean_difference": 0.306, "mean_absolute_difference_as_percent_of_the_mean_size": 4.1, "mean_absolute_difference_in_changes_between_members_as_percent_of_their_mean_size": 4.2}, "r²SCAN against HSE06": {"on_each_member's_sign": {"agree": 16, "disagree": 0}, "on_each_pair's_order": {"agree": 109, "disagree": 0, "too_close_to_tell": 11}, "mean_difference": 0.4, "mean_absolute_difference_as_percent_of_the_mean_size": 5.0, "mean_absolute_difference_in_changes_between_members_as_percent_of_their_mean_size": 4.5}}}]}